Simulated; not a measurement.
{"material": "F-43m SiGe(110) on I4mm BaSrTi₂O₆(100) [perovskite (110)]", "family": "junctions of semiconductors and insulators", "design": {"substrate": "BaSrTi2O6", "film": "SiGe", "fit": 1}, "method": "One abrupt interface between two stoichiometric slabs in vacuum, at 0 K, with the film strained to the substrate. Indices are on the axes of each space group's standard setting. Each crystal was relaxed beforehand in r²SCAN+rVV10 in VASP. The learned potential PET-MAD ranked its faces and endings, and with D3 chose the arrangement, and but for magnetic metals and some other magnets set the film's thinning and inner displacements and each slab's far face, which DFT holds as they are. r²SCAN+rVV10 in our DFT code (PAW, 480 eV, dipole correction) relaxed up to 6 Å on each side of the interface, and the same atoms of each slab alone, for up to three pairs of endings. The values are those of the pair with the highest work of separation less the cost of its two cuts, which is the potential's less what the bare slabs gain in DFT. Band edges are those of the unstrained bulk crystals in HSE06, plus any spin–orbit shift from r²SCAN in VASP, lined up by the atoms' potentials in each slab's middle, and followed to the interface along any field there.", "check_against_measurements": {"summary": "The valence offsets were compared with published measurements on 103 pairs, whatever face was measured, and the conduction offsets on 40, many of them derived from measured gaps. They were 0.91 and 0.93 eV off (root mean square). Half of the valence offsets were within 0.38 eV, but 19 missed by over 1 eV, and the worst by 3.9 eV. Sorted afterwards, those with a face that is said to be made neutral by a partly filled plane, or with a warning of a field, did no better than predicting no change, and those with a gap of over 6 eV were about 1.2 eV off. The work and the dipole are unchecked. About a fifth of the library was added after this comparison: most of its magnets, ordered alloys and semimetals, every crystal of over 24 atoms, and those with Pr, Nd or a noble gas.", "properties": {"valence offset": {"bar": "missed, with a mean error in a change of 0.92 eV, against a bar of 0.35 and 1.76 for predicting no change", "least_change_taken_as_resolved": "0.95 eV"}, "conduction offset": {"bar": "missed, with a mean error in a change of 0.70 eV, against a bar of 0.35 and 1.42 for predicting no change", "least_change_taken_as_resolved": "0.95 eV"}}}, "known_limit": "Our DFT code often warns that a k-mesh, which is shifted off Γ, lacks the crystal's symmetry. For 107 bulk crystals with that warning, the HSE06 gaps were within 0.1 eV of VASP's. Its effect on the slabs is untested.", "warnings": ["BaSrTi₂O₆ is a small ordered cell, which stands for a crystal whose mixed atoms are usually disordered. Its gap and band edges may differ from a random one's by a few tenths of an eV.", "Nothing tests how far the two crystals would react in time, or whether this interface could be grown. Other faces, endings or oxygen contents can give very different values."], "caution": "Some of these results are doubtful; see the notes after them.", "substrate": {"formula": "BaSrTi2O6", "space_group": "I4mm", "lattice_lengths_A": [5.577, 5.577, 7.928], "face": "(100)", "cells_in_the_ending": 1, "outer_planes_before_relaxing": "O₂, BaSrTi₂O₂ at 1.4 Å, O₄ at 2.8 Å (the cut goes through a plane of O₄, and leaves it partly filled, with O₂)", "on_the_relaxed_bare_face": "each element's outermost atom lies at a depth of 0.0 Å for O, 0.9 Å for Ba, 1.1 Å for Sr and 1.2 Å for Ti", "hse06_gap_eV": 3.31, "r2scan_rvv10_gap_without_spin_orbit_coupling_eV": 2.23, "spin_orbit_coupling_included": true, "bare_ionisation_energy_eV": 7.02, "bare_electron_affinity_eV": 3.72}, "film": {"formula": "SiGe", "space_group": "F-43m", "lattice_lengths_A": [5.53, 5.53, 5.53], "face": "(110)", "cells_in_the_ending": 1, "outer_planes_before_relaxing": "SiGe, SiGe at 2.0 Å", "on_the_relaxed_bare_face": "each element's outermost atom lies at a depth of 0.0 Å for Ge and 0.7 Å for Si", "note": "The lattice lengths are the unstrained crystal's, and the bare levels the strained film's.", "hse06_gap_eV": 1.01, "r2scan_rvv10_gap_without_spin_orbit_coupling_eV": 0.72, "spin_orbit_coupling_included": true, "bare_ionisation_energy_eV": 5.14, "bare_electron_affinity_eV": 4.14}, "fit": "2 cells of SiGe(110) on 1 of BaSrTi₂O₆(100), with [001] along [010], in 44.2 Å² and 122 atoms; the film is strained by +1.4% and +0.8% in the plane and −0.5% along its normal", "values": {"valence_offset_eV": 3.23, "conduction_offset_eV": 0.93, "work_of_separation_J_per_m2": 1.75, "shortest_distance_across_A": 1.7, "interface_dipole_eV": 1.35, "alignment": "staggered (type II), with the lower conduction edge in BaSrTi₂O₆ and the higher valence edge in SiGe"}, "standard_errors": {"valence_offset_eV": 0.2, "conduction_offset_eV": 0.2, "interface_dipole_eV": 0.2}, "definitions": {"valence_offset_eV": "The film's valence edge less the substrate's.", "conduction_offset_eV": "The film's conduction edge less the substrate's.", "work_of_separation_J_per_m2": "The energy to part the interface into two relaxed slabs, with the film still strained.", "shortest_distance_across_A": "The shortest distance between an atom of the substrate and one of the film.", "interface_dipole_eV": "How far joining raises the film's levels against the substrate's, from where a common vacuum level puts them.", "standard_errors": "Rough allowances for tied endings, a field in a slab, charge in r²SCAN's bands or a semimetal's gap on the k-mesh. They aren't statistical, and leave out the method's own error."}, "search": ["the learned potential PET-MAD, with D3's dispersion, relaxed 32 placings, and has a work of separation of 1.90 J/m² for this one", "BaSrTi₂O₆ ends, before relaxing and in one cell of its face, in O₂, BaSrTi₂O₂ at 1.4 Å, O₄ at 2.8 Å (the cut goes through a plane of O₄, and leaves it partly filled, with O₂)", "SiGe ends, before relaxing and in one cell of its face, in SiGe, SiGe at 2.0 Å", "BaSrTi₂O₆'s indices are on its ordered cell's axes, and its (100) is the (110) face of its parent perovskite", "the far face of SiGe, away from the interface, is capped with hydrogen, which the count of atoms includes"], "other_endings": [], "bonding": "shortest distance across 1.70 Å (Si–O, the film's atom first); contacts within 1.17 times their covalent radii and 0.7 Å of both atoms' shortest: Si–O 4.5 per nm² at 1.70 Å, Ge–Sr 2.3 per nm² at 3.25 Å, Ge–Ba 2.3 per nm² at 3.34 Å", "structure": {"cell_A": [[5.577, 0.0, 0.0], [0.0, 7.928, 0.0], [0.0, 0.0, 57.6]], "symbols": "O O Ba Sr Ti Ti O O O O O O Ba Sr Ti Ti O O O O O O Ba Sr Ti Ti O O O O O O Ba Sr Ti Ti O O O O O O Ba Sr Ti Ti O O O O O O Ba Sr Ti Ti O O O O O O Ba Sr Ti Ti O O O O Ge Si Ge Si Ge Si Ge Si Ge Si Ge Si Ge Si Ge Si Ge Si Ge Si Ge Si Ge Si H H Ge Si Ge Si Ge Si Ge Si Ge Si Ge Si Ge Si Ge Si Ge Si Ge Si Ge Si Ge Si H H", "substrate_atoms": 70, "positions_from_the_learned_potential_A": [[1.21, 2.05, 7.16], [4.34, 5.78, 7.16], [5.57, 7.88, 8.08], [5.55, 3.92, 8.33], [3.04, 5.9, 8.33], [2.51, 1.96, 8.32], [2.77, 7.87, 8.21], [2.8, 3.89, 8.32], [4.06, 5.95, 9.82], [1.21, 5.86, 9.52], [1.5, 1.87, 9.81], [4.34, 1.91, 9.54], [2.77, 3.93, 11.09], [2.8, 7.92, 11.08], [5.52, 1.98, 11.05], [0.05, 5.98, 11.04], [5.57, 3.87, 11.04], [0.02, 7.84, 11.05], [1.4, 1.91, 12.45], [4.18, 1.91, 12.45], [4.19, 5.87, 12.46], [1.39, 5.87, 12.46], [0.0, 7.89, 13.85], [0.0, 3.95, 13.85], [2.79, 5.95, 13.85], [2.79, 1.98, 13.85], [2.79, 7.84, 13.85], [2.79, 3.88, 13.85], [4.19, 5.87, 15.24], [1.39, 5.87, 15.24], [1.4, 1.91, 15.24], [4.18, 1.91, 15.24], [2.79, 3.93, 16.63], [2.79, 7.92, 16.63], [0.0, 1.98, 16.63], [0.0, 5.95, 16.63], [0.0, 3.88, 16.63], [0.0, 7.84, 16.63], [1.4, 1.91, 18.03], [4.18, 1.91, 18.03], [4.19, 5.87, 18.03], [1.39, 5.87, 18.03], [0.0, 7.89, 19.42], [0.0, 3.95, 19.42], [2.79, 5.95, 19.42], [2.79, 1.98, 19.42], [2.79, 7.84, 19.42], [2.79, 3.88, 19.42], [4.17, 5.9, 20.9], [1.39, 5.9, 20.84], [1.4, 1.9, 20.85], [4.17, 1.9, 20.9], [2.82, 3.92, 22.16], [2.78, 7.9, 22.15], [5.57, 1.93, 22.2], [5.57, 5.9, 22.2], [0.04, 3.9, 22.22], [5.56, 7.86, 22.28], [1.51, 1.88, 23.57], [4.39, 1.98, 23.82], [4.4, 5.79, 23.83], [1.51, 5.91, 23.56], [0.12, 7.89, 25.17], [0.16, 3.93, 25.06], [2.79, 5.97, 24.83], [2.79, 2.03, 24.85], [2.9, 7.83, 24.83], [2.79, 3.88, 24.88], [1.54, 5.81, 26.35], [1.54, 1.93, 26.37], [0.83, 1.87, 49.17], [5.07, 3.85, 49.19], [3.65, 7.81, 47.27], [2.27, 1.87, 47.27], [0.86, 1.86, 45.33], [5.05, 7.81, 45.33], [3.65, 7.81, 43.38], [2.27, 1.86, 43.38], [0.86, 1.86, 41.44], [5.05, 7.81, 41.44], [3.65, 7.81, 39.49], [2.27, 1.86, 39.49], [0.86, 1.86, 37.54], [5.05, 7.81, 37.54], [3.65, 7.81, 35.6], [2.27, 1.86, 35.6], [0.86, 1.86, 33.65], [5.05, 7.81, 33.65], [3.65, 7.81, 31.71], [2.25, 1.86, 31.68], [0.83, 1.88, 29.74], [5.04, 7.81, 29.74], [3.69, 7.82, 27.8], [2.35, 1.91, 27.85], [1.7, 1.87, 50.44], [4.22, 3.85, 50.41], [0.83, 5.83, 49.17], [5.07, 7.82, 49.19], [3.65, 3.85, 47.27], [2.27, 5.83, 47.27], [0.86, 5.83, 45.33], [5.05, 3.84, 45.33], [3.65, 3.84, 43.38], [2.27, 5.82, 43.38], [0.86, 5.82, 41.44], [5.05, 3.84, 41.44], [3.65, 3.84, 39.49], [2.27, 5.82, 39.49], [0.86, 5.82, 37.54], [5.05, 3.84, 37.54], [3.65, 3.84, 35.6], [2.27, 5.82, 35.6], [0.86, 5.82, 33.65], [5.05, 3.84, 33.65], [3.64, 3.84, 31.71], [2.25, 5.83, 31.68], [0.83, 5.81, 29.74], [5.01, 3.85, 29.74], [3.81, 3.85, 27.7], [2.35, 5.8, 27.84], [1.7, 5.84, 50.44], [4.22, 7.82, 50.41]], "relaxed_positions_A": [[1.21, 2.05, 7.16], [4.34, 5.78, 7.16], [5.57, 7.88, 8.08], [5.55, 3.92, 8.33], [3.04, 5.9, 8.33], [2.51, 1.96, 8.32], [2.77, 7.87, 8.21], [2.8, 3.89, 8.32], [4.06, 5.95, 9.82], [1.21, 5.86, 9.52], [1.5, 1.87, 9.81], [4.34, 1.91, 9.54], [2.77, 3.93, 11.09], [2.8, 7.92, 11.08], [5.52, 1.98, 11.05], [0.05, 5.98, 11.04], [5.57, 3.87, 11.04], [0.02, 7.84, 11.05], [1.4, 1.91, 12.45], [4.18, 1.91, 12.45], [4.19, 5.87, 12.46], [1.39, 5.87, 12.46], [0.0, 7.89, 13.85], [0.0, 3.95, 13.85], [2.79, 5.95, 13.85], [2.79, 1.98, 13.85], [2.79, 7.84, 13.85], [2.79, 3.88, 13.85], [4.19, 5.87, 15.24], [1.39, 5.87, 15.24], [1.4, 1.91, 15.24], [4.18, 1.91, 15.24], [2.79, 3.93, 16.63], [2.79, 7.92, 16.63], [0.0, 1.98, 16.63], [0.0, 5.95, 16.63], [0.0, 3.88, 16.63], [0.0, 7.84, 16.63], [1.4, 1.91, 18.03], [4.18, 1.91, 18.03], [4.19, 5.87, 18.03], [1.39, 5.87, 18.03], [0.0, 7.89, 19.42], [0.0, 3.95, 19.42], [2.79, 5.95, 19.42], [2.79, 1.98, 19.42], [2.79, 7.84, 19.42], [2.79, 3.88, 19.42], [4.16, 5.9, 20.9], [1.37, 5.89, 20.83], [1.39, 1.89, 20.84], [4.16, 1.9, 20.9], [2.81, 3.93, 22.16], [2.77, 7.92, 22.15], [5.58, 1.97, 22.2], [5.57, 5.95, 22.2], [0.04, 3.88, 22.21], [5.54, 7.84, 22.28], [1.51, 1.86, 23.56], [4.4, 1.98, 23.83], [4.4, 5.77, 23.84], [1.51, 5.92, 23.56], [0.1, 7.89, 25.2], [0.16, 3.93, 25.06], [2.78, 5.98, 24.83], [2.78, 2.04, 24.85], [2.91, 7.82, 24.82], [2.76, 3.87, 24.85], [1.55, 5.81, 26.36], [1.56, 1.91, 26.38], [0.89, 1.85, 49.18], [5.13, 3.84, 49.2], [3.7, 7.8, 47.28], [2.33, 1.85, 47.28], [0.92, 1.85, 45.34], [5.11, 7.79, 45.34], [3.7, 7.79, 43.39], [2.32, 1.84, 43.39], [0.92, 1.84, 41.45], [5.11, 7.79, 41.45], [3.7, 7.79, 39.5], [2.32, 1.84, 39.5], [0.92, 1.84, 37.55], [5.11, 7.79, 37.55], [3.7, 7.79, 35.61], [2.32, 1.84, 35.61], [0.92, 1.84, 33.66], [5.11, 7.79, 33.66], [3.7, 7.79, 31.73], [2.31, 1.84, 31.69], [0.88, 1.86, 29.76], [5.09, 7.79, 29.75], [3.67, 7.78, 27.87], [2.38, 1.9, 27.86], [1.76, 1.86, 50.45], [4.28, 3.84, 50.42], [0.89, 5.82, 49.18], [5.13, 7.8, 49.2], [3.7, 3.83, 47.28], [2.33, 5.81, 47.28], [0.92, 5.81, 45.34], [5.11, 3.83, 45.34], [3.7, 3.83, 43.39], [2.32, 5.81, 43.39], [0.92, 5.81, 41.45], [5.11, 3.83, 41.45], [3.7, 3.83, 39.5], [2.32, 5.81, 39.5], [0.92, 5.81, 37.55], [5.11, 3.83, 37.55], [3.7, 3.83, 35.61], [2.32, 5.81, 35.61], [0.92, 5.81, 33.66], [5.11, 3.83, 33.66], [3.7, 3.83, 31.73], [2.31, 5.81, 31.69], [0.88, 5.79, 29.75], [5.07, 3.83, 29.75], [3.85, 3.82, 27.71], [2.38, 5.75, 27.84], [1.76, 5.82, 50.45], [4.28, 7.8, 50.42]], "largest_force_eV_per_A": 0.02}, "notes_on_the_results": {"warnings": ["The slab of BaSrTi₂O₆ carries a field, by which its levels are put 0.23 eV lower at the interface than in its middle. The values are less sure for that.", "BaSrTi₂O₆'s bare levels, and so the dipole, are those of its partly filled plane, and may be far from a real surface's. So may the line-up, where the crystals hardly bond.", "Alone, the slab of SiGe has states deep in its gap, as a face that isn't fully reconstructed does. Its bare levels, the dipole and the work may therefore be far from a real surface's, and so may the line-up where the crystals hardly bond.", "In r²SCAN's narrower gaps the two crystals' bands overlap, so charge that passes between them may make the offsets too small.", "The joined cell has rearranged, moving an atom of O in BaSrTi₂O₆ by 2.6 Å, and another search could end elsewhere."]}, "run_times": ["structure search with the learned potential PET-MAD and D3 (122 atoms): 353 s on 16 vCPUs (AMD EPYC).", "r²SCAN+rVV10 potentials and edges of a bulk crystal in our DFT code, 2 runs (2 to 10 atoms): 3 to 10 s each on 16 vCPUs (AMD EPYC).", "HSE06 band edges of a bulk crystal in our DFT code, 2 runs (2 to 10 atoms): 4 to 11 s each on 16 vCPUs (AMD EPYC).", "r²SCAN+rVV10 relaxation of a slab in our DFT code, 3 runs (52 to 122 atoms): 47 to 239 s each on 16 vCPUs (AMD EPYC, Intel Xeon).", "r²SCAN+rVV10 single point of a slab in our DFT code, 3 runs (52 to 122 atoms): 32 to 242 s each on 16 vCPUs (Intel Xeon)."]}